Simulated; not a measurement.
{"series": "Adsorption of Ru(EtCp)2 on rutile SnO₂(110)", "what_changes": "how the surface is ended", "about": "These values are gathered from the members' own records, and the series may have further members that aren't given here. A pair of members is compared in the methods that have both. The methods disagree on it if two put it in opposite orders, each by more than any stated margin, and it's otherwise too close to tell if one is within that margin. Signs are counted likewise. A percentage is null where the mean size is within the margin. Agreement between methods doesn't show that they're right.", "quantities": [{"quantity": "adsorption energy, in eV", "methods_and_checks": ["Plane-wave PAW DFT, with one adsorbate in a periodic slab's cell. A learned potential proposed the poses, r²SCAN+rVV10 relaxed the best, and the other functionals took its lowest structure, which they relaxed again on metals and left as it was elsewhere, so another form may be lower in them. Each value is for the lowest structure found in which the adsorbate stays whole, counted from the clean slab and the free adsorbate, and is negative for binding. A member that reacted in every start, or in effect in its lowest structure, is missing. Reactions weren't searched for and no barrier was calculated, so a member with no remark on a lower product may be only metastable too. Members can also differ in their cell, as each one's coverage shows, and unlike surfaces in their slab's thickness and in how fully they're ended."], "members": [{"member": "bare rutile SnO₂(110)", "note": "0.8 per nm²; C bonded to the surface's Sn at 2.46 Å; its class is unchecked against measurements", "r²SCAN+rVV10": -1.75, "rev-vdW-DF2": -1.43, "RPBE-D3": -1.27, "HSE06-D3": -1.79, "ωB97M-V": -1.74}, {"member": "fluorinated rutile SnO₂(110), with 4.7 terminal F and 4.7 bridging F per nm²", "note": "0.8 per nm²; no bond to the surface; on a denser k-mesh than usual; this state may have a partly filled band, so its energy may depend more than usual on the coverage; its class is unchecked against measurements; its own record has a doubt", "r²SCAN+rVV10": -1.78, "rev-vdW-DF2": -1.91, "RPBE-D3": -1.88}, {"member": "hydroxylated rutile SnO₂(110), with 4.7 terminal OH and 4.7 bridging OH per nm²", "note": "0.8 per nm²; no bond to the surface; its class is unchecked against measurements; its own record has a doubt", "r²SCAN+rVV10": -0.85, "rev-vdW-DF2": -0.75, "RPBE-D3": -0.82, "HSE06-D3": -0.88}], "agreement": {"margin": 0.05, "all methods": {"on_each_member's_sign": {"agree": 3, "disagree": 0}, "on_each_pair's_order": {"agree": 2, "disagree": 0, "too_close_to_tell": 1}}, "rev-vdW-DF2 against r²SCAN+rVV10": {"on_each_member's_sign": {"agree": 3, "disagree": 0}, "on_each_pair's_order": {"agree": 2, "disagree": 0, "too_close_to_tell": 1}, "mean_difference": 0.0967, "mean_absolute_difference_as_percent_of_the_mean_size": 12.6, "mean_absolute_difference_in_changes_between_members_as_percent_of_their_mean_size": 48.4}, "RPBE-D3 against r²SCAN+rVV10": {"on_each_member's_sign": {"agree": 3, "disagree": 0}, "on_each_pair's_order": {"agree": 2, "disagree": 0, "too_close_to_tell": 1}, "mean_difference": 0.137, "mean_absolute_difference_as_percent_of_the_mean_size": 13.9, "mean_absolute_difference_in_changes_between_members_as_percent_of_their_mean_size": 62.4}, "HSE06-D3 against r²SCAN+rVV10": {"on_each_member's_sign": {"agree": 2, "disagree": 0}, "on_each_pair's_order": {"agree": 1, "disagree": 0}, "mean_difference": -0.035, "mean_absolute_difference_as_percent_of_the_mean_size": 2.7, "mean_absolute_difference_in_changes_between_members_as_percent_of_their_mean_size": 1.1}}}]}